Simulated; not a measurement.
{"material": "I-4 ZnAl₂Se₄(100) on I4mm BaSrTi₂O₆(110) [perovskite (100)]", "family": "junctions of semiconductors and insulators", "design": {"substrate": "BaSrTi2O6", "film": "ZnAl2Se4", "fit": 1}, "method": "One abrupt interface between two stoichiometric slabs in vacuum, at 0 K, with the film strained to the substrate. Indices are on the axes of each space group's standard setting. Each crystal was relaxed beforehand in r²SCAN+rVV10 in VASP. The learned potential PET-MAD ranked its faces and endings, and with D3 chose the arrangement, and but for magnetic metals and some other magnets set the film's thinning and inner displacements and each slab's far face, which DFT holds as they are. r²SCAN+rVV10 in our DFT code (PAW, 480 eV, dipole correction) relaxed up to 6 Å on each side of the interface, and the same atoms of each slab alone, for up to three pairs of endings. The values are those of the pair with the highest work of separation less the cost of its two cuts, which is the potential's less what the bare slabs gain in DFT. Band edges are those of the unstrained bulk crystals in HSE06, plus any spin–orbit shift from r²SCAN in VASP, lined up by the atoms' potentials in each slab's middle, and followed to the interface along any field there.", "check_against_measurements": {"summary": "The valence offsets were compared with published measurements on 103 pairs, whatever face was measured, and the conduction offsets on 40, many of them derived from measured gaps. They were 0.91 and 0.93 eV off (root mean square). Half of the valence offsets were within 0.38 eV, but 19 missed by over 1 eV, and the worst by 3.9 eV. Sorted afterwards, those with a face that is said to be made neutral by a partly filled plane, or with a warning of a field, did no better than predicting no change, and those with a gap of over 6 eV were about 1.2 eV off. The work and the dipole are unchecked. About a fifth of the library was added after this comparison: most of its magnets, ordered alloys and semimetals, every crystal of over 24 atoms, and those with Pr, Nd or a noble gas.", "properties": {"valence offset": {"bar": "missed, with a mean error in a change of 0.92 eV, against a bar of 0.35 and 1.76 for predicting no change", "least_change_taken_as_resolved": "0.95 eV"}, "conduction offset": {"bar": "missed, with a mean error in a change of 0.70 eV, against a bar of 0.35 and 1.42 for predicting no change", "least_change_taken_as_resolved": "0.95 eV"}}}, "known_limit": "Our DFT code often warns that a k-mesh, which is shifted off Γ, lacks the crystal's symmetry. For 107 bulk crystals with that warning, the HSE06 gaps were within 0.1 eV of VASP's. Its effect on the slabs is untested.", "warnings": ["BaSrTi₂O₆ is a small ordered cell, which stands for a crystal whose mixed atoms are usually disordered. Its gap and band edges may differ from a random one's by a few tenths of an eV.", "Nothing tests how far the two crystals would react in time, or whether this interface could be grown. Other faces, endings or oxygen contents can give very different values."], "caution": "Some of these results are doubtful; see the notes after them.", "substrate": {"formula": "BaSrTi2O6", "space_group": "I4mm", "lattice_lengths_A": [5.577, 5.577, 7.928], "face": "(110)", "cells_in_the_ending": 1, "outer_planes_before_relaxing": "Ti₂O₄, BaSrO₂ at 2.0 Å", "on_the_relaxed_bare_face": "each element's outermost atom lies at a depth of 0.0 Å for O, 0.1 Å for Ti, 1.8 Å for Sr and 1.9 Å for Ba", "hse06_gap_eV": 3.31, "r2scan_rvv10_gap_without_spin_orbit_coupling_eV": 2.23, "spin_orbit_coupling_included": true, "bare_ionisation_energy_eV": 7.32, "bare_electron_affinity_eV": 4.01}, "film": {"formula": "ZnAl2Se4", "space_group": "I-4", "lattice_lengths_A": [5.543, 5.543, 10.852], "face": "(100)", "cells_in_the_ending": 1, "outer_planes_before_relaxing": "Se₂, ZnAl₂ at 1.5 Å, Se₄ at 2.8 Å (the cut goes through a plane of Se₄, and leaves it partly filled, with Se₂)", "on_the_relaxed_bare_face": "each element's outermost atom lies at a depth of 0.0 Å for Se, 1.3 Å for Al and 1.8 Å for Zn", "note": "The lattice lengths are the unstrained crystal's, and the bare levels the strained film's.", "hse06_gap_eV": 3.23, "r2scan_rvv10_gap_without_spin_orbit_coupling_eV": 2.89, "spin_orbit_coupling_included": true, "bare_ionisation_energy_eV": 7.28, "bare_electron_affinity_eV": 4.05}, "fit": "1 cell of ZnAl₂Se₄(100) on 2 of BaSrTi₂O₆(110), with [010] along [1-11], in 62.5 Å² and 149 atoms; the film is strained by +3.1% and +0.9% in the plane and −1.9% along its normal", "values": {"valence_offset_eV": -0.69, "conduction_offset_eV": -0.77, "work_of_separation_J_per_m2": 0.26, "shortest_distance_across_A": 2.87, "interface_dipole_eV": -0.73, "alignment": "staggered (type II), with the lower conduction edge in ZnAl₂Se₄ and the higher valence edge in BaSrTi₂O₆"}, "standard_errors": {"valence_offset_eV": 0.9, "conduction_offset_eV": 0.9, "interface_dipole_eV": 0.67, "shortest_distance_across_A": 0.21}, "definitions": {"valence_offset_eV": "The film's valence edge less the substrate's.", "conduction_offset_eV": "The film's conduction edge less the substrate's.", "work_of_separation_J_per_m2": "The energy to part the interface into two relaxed slabs, with the film still strained.", "shortest_distance_across_A": "The shortest distance between an atom of the substrate and one of the film.", "interface_dipole_eV": "How far joining raises the film's levels against the substrate's, from where a common vacuum level puts them.", "standard_errors": "Rough allowances for tied endings, a field in a slab, charge in r²SCAN's bands or a semimetal's gap on the k-mesh. They aren't statistical, and leave out the method's own error."}, "search": ["the learned potential PET-MAD, with D3's dispersion, relaxed 32 placings of 2 pairs of endings, and has a work of separation of 0.31 J/m² for this one", "BaSrTi₂O₆ ends, before relaxing and in one cell of its face, in Ti₂O₄, BaSrO₂ at 2.0 Å", "ZnAl₂Se₄ ends, before relaxing and in one cell of its face, in Se₂, ZnAl₂ at 1.5 Å, Se₄ at 2.8 Å (the cut goes through a plane of Se₄, and leaves it partly filled, with Se₂)", "BaSrTi₂O₆'s indices are on its ordered cell's axes, and its (110) is the (100) face of its parent perovskite"], "other_endings": ["in the same DFT with BaSrTi₂O₆ ending in BaSrO₂, Ti₂O₄ at 2.0 Å, which ranks 0.01 J/m² behind: valence offset −2.49 eV, conduction offset −2.57 eV, dipole +0.61 eV and work of separation 0.26 J/m², with a bare ionisation energy of 4.18 eV for BaSrTi₂O₆ and Se–O nearest across (its joined cell's furthest atom, of Al, moved 0.74 Å; less sure, for a field in a slab)", "another pair of endings ties with the first, in this ranking or in the potential's alone, so its values could have come first"], "bonding": "shortest distance across 2.87 Å (Se–Ti, the film's atom first); contacts within 1.17 times their covalent radii and 0.7 Å of both atoms' shortest: Se–Ti 3.2 per nm² at 2.87–2.93 Å", "structure": {"cell_A": [[5.592, 0.0, 0.0], [-0.058, 11.183, 0.0], [0.0, 0.0, 53.76]], "symbols": "Ba Sr O O O Ti Ti O O O Ba Sr O O O Ti Ti O O O Ba Sr O O O Ti Ti O O O Ba Sr O O O Ti Ti O O O Ba Sr O O O Ti Ti O O O Ba Sr O O O Ti Ti O O O Ba Sr O O O Ti Ti O O O Ba Sr O O O Ti Ti O O O Ba Sr O O O Ti Ti O O O Ba Sr O O O Ti Ti O O O Se Se Zn Al Al Se Se Se Se Zn Al Al Se Se Se Se Zn Al Al Se Se Se Se Zn Al Al Se Se Se Se Zn Al Al Se Se Se Se Zn Al Al Se Se Se Se Zn Al Al Se Se", "substrate_atoms": 100, "positions_from_the_learned_potential_A": [[2.77, 2.82, 7.04], [0.0, 0.01, 7.32], [2.72, 0.03, 7.05], [5.54, 2.87, 7.05], [1.34, 4.23, 8.99], [2.76, 5.6, 8.95], [-0.01, 2.8, 8.95], [4.12, 4.24, 8.97], [1.35, 1.45, 8.97], [4.15, 1.43, 8.96], [5.57, 0.02, 11.0], [2.78, 2.81, 11.0], [5.51, 2.84, 10.98], [2.75, 0.06, 10.98], [4.13, 1.45, 12.93], [-0.01, 2.79, 12.93], [2.77, 5.59, 12.93], [1.33, 1.46, 12.93], [4.11, 4.25, 12.93], [1.32, 4.25, 12.94], [2.76, 2.82, 14.9], [5.58, 0.01, 14.9], [2.74, 0.05, 14.9], [5.53, 2.85, 14.9], [1.32, 4.25, 16.87], [2.77, 5.59, 16.88], [-0.01, 2.79, 16.88], [4.11, 4.25, 16.88], [1.33, 1.46, 16.88], [4.13, 1.45, 16.88], [5.57, 0.02, 18.85], [2.77, 2.8, 18.85], [5.52, 2.84, 18.85], [2.75, 0.06, 18.85], [4.13, 1.49, 20.8], [5.55, 2.74, 20.84], [2.74, 5.53, 20.8], [1.33, 1.47, 20.81], [4.11, 4.29, 20.82], [1.35, 4.27, 20.81], [2.75, 2.79, 22.85], [5.52, 11.18, 22.94], [2.78, 0.05, 22.79], [5.53, 2.87, 22.77], [1.33, 4.33, 24.73], [2.73, 5.53, 24.63], [5.56, 2.7, 24.71], [4.09, 4.35, 24.64], [1.29, 1.49, 24.69], [4.18, 1.49, 24.76], [2.74, 8.41, 7.04], [-0.03, 5.6, 7.32], [2.69, 5.63, 7.05], [5.51, 8.46, 7.05], [1.31, 9.82, 8.99], [2.79, 0.01, 8.95], [-0.04, 8.4, 8.95], [4.09, 9.83, 8.97], [1.32, 7.04, 8.97], [4.12, 7.03, 8.96], [5.54, 5.61, 11.0], [2.75, 8.4, 11.0], [5.48, 8.43, 10.98], [2.72, 5.65, 10.98], [4.1, 7.04, 12.93], [-0.04, 8.39, 12.93], [2.74, 11.18, 12.93], [1.3, 7.05, 12.93], [4.08, 9.84, 12.93], [1.29, 9.84, 12.94], [2.73, 8.41, 14.9], [5.56, 5.6, 14.9], [2.71, 5.64, 14.9], [5.5, 8.44, 14.9], [1.29, 9.84, 16.87], [2.74, 11.18, 16.88], [-0.04, 8.39, 16.88], [4.08, 9.84, 16.88], [1.3, 7.05, 16.88], [4.1, 7.04, 16.88], [5.54, 5.62, 18.85], [2.75, 8.39, 18.85], [5.49, 8.44, 18.85], [2.72, 5.65, 18.85], [4.12, 7.08, 20.8], [5.52, 8.34, 20.8], [2.72, 11.13, 20.82], [1.3, 7.08, 20.79], [4.09, 9.87, 20.81], [1.32, 9.86, 20.82], [2.72, 8.39, 22.83], [5.53, 5.55, 22.92], [2.68, 5.68, 22.76], [5.51, 8.45, 22.79], [1.32, 9.9, 24.77], [2.73, 11.08, 24.69], [5.51, 8.3, 24.64], [4.11, 9.9, 24.75], [1.28, 7.1, 24.76], [4.13, 7.09, 24.76], [2.66, 3.26, 46.72], [5.35, 0.42, 46.6], [1.54, 4.15, 44.92], [0.78, 10.7, 44.81], [3.96, 1.91, 45.38], [5.36, 8.75, 43.92], [2.63, 6.1, 43.86], [2.64, 0.54, 43.75], [5.31, 3.15, 43.73], [3.95, 10.18, 42.44], [3.99, 4.67, 42.46], [1.18, 7.42, 42.45], [2.59, 3.19, 41.16], [5.46, 0.5, 41.1], [5.31, 6.09, 41.07], [2.56, 8.78, 41.02], [1.19, 4.63, 39.73], [1.15, 10.24, 39.73], [3.99, 1.84, 39.73], [5.35, 8.77, 38.44], [2.64, 6.1, 38.39], [2.54, 0.5, 38.35], [5.38, 3.19, 38.3], [3.95, 10.22, 37.02], [3.98, 4.65, 37.01], [1.17, 7.43, 37.01], [2.58, 3.18, 35.72], [5.46, 0.5, 35.67], [5.31, 6.09, 35.63], [2.56, 8.78, 35.58], [1.19, 4.63, 34.3], [1.15, 10.24, 34.29], [3.99, 1.84, 34.3], [5.36, 8.73, 33.01], [2.63, 6.13, 32.95], [2.54, 0.48, 32.9], [5.39, 3.2, 32.86], [3.94, 10.14, 31.63], [3.98, 4.69, 31.6], [1.15, 7.41, 31.56], [2.67, 3.14, 30.35], [5.33, 0.5, 30.27], [5.31, 6.1, 30.15], [2.56, 8.73, 30.07], [0.92, 4.19, 29.15], [1.47, 10.65, 29.23], [4.02, 1.91, 28.7], [2.46, 0.61, 27.49], [5.17, 3.44, 27.41]], "relaxed_positions_A": [[2.77, 2.82, 7.04], [0.0, 0.01, 7.32], [2.72, 0.03, 7.05], [5.54, 2.87, 7.05], [1.34, 4.23, 8.99], [2.76, 5.6, 8.95], [-0.01, 2.8, 8.95], [4.12, 4.24, 8.97], [1.35, 1.45, 8.97], [4.15, 1.43, 8.96], [5.57, 0.02, 11.0], [2.78, 2.81, 11.0], [5.51, 2.84, 10.98], [2.75, 0.06, 10.98], [4.13, 1.45, 12.93], [-0.01, 2.79, 12.93], [2.77, 5.59, 12.93], [1.33, 1.46, 12.93], [4.11, 4.25, 12.93], [1.32, 4.25, 12.94], [2.76, 2.82, 14.9], [5.58, 0.01, 14.9], [2.74, 0.05, 14.9], [5.53, 2.85, 14.9], [1.32, 4.25, 16.87], [2.77, 5.59, 16.88], [-0.01, 2.79, 16.88], [4.11, 4.25, 16.88], [1.33, 1.46, 16.88], [4.13, 1.45, 16.88], [5.57, 0.02, 18.85], [2.77, 2.8, 18.85], [5.52, 2.84, 18.85], [2.75, 0.06, 18.85], [4.14, 1.48, 20.8], [5.56, 2.74, 20.82], [2.74, 5.54, 20.79], [1.34, 1.48, 20.81], [4.11, 4.28, 20.82], [1.34, 4.27, 20.81], [2.76, 2.8, 22.85], [5.52, 11.17, 22.93], [2.77, 0.05, 22.8], [5.54, 2.88, 22.78], [1.35, 4.33, 24.75], [2.73, 5.54, 24.62], [5.56, 2.71, 24.69], [4.11, 4.35, 24.66], [1.31, 1.49, 24.7], [4.17, 1.5, 24.77], [2.74, 8.41, 7.04], [-0.03, 5.6, 7.32], [2.69, 5.63, 7.05], [5.51, 8.46, 7.05], [1.31, 9.82, 8.99], [2.79, 0.01, 8.95], [-0.04, 8.4, 8.95], [4.09, 9.83, 8.97], [1.32, 7.04, 8.97], [4.12, 7.03, 8.96], [5.54, 5.61, 11.0], [2.75, 8.4, 11.0], [5.48, 8.43, 10.98], [2.72, 5.65, 10.98], [4.1, 7.04, 12.93], [-0.04, 8.39, 12.93], [2.74, 11.18, 12.93], [1.3, 7.05, 12.93], [4.08, 9.84, 12.93], [1.29, 9.84, 12.94], [2.73, 8.41, 14.9], [5.56, 5.6, 14.9], [2.71, 5.64, 14.9], [5.5, 8.44, 14.9], [1.29, 9.84, 16.87], [2.74, 11.18, 16.88], [-0.04, 8.39, 16.88], [4.08, 9.84, 16.88], [1.3, 7.05, 16.88], [4.1, 7.04, 16.88], [5.54, 5.62, 18.85], [2.75, 8.39, 18.85], [5.49, 8.44, 18.85], [2.72, 5.65, 18.85], [4.12, 7.07, 20.8], [5.53, 8.34, 20.79], [2.72, 11.13, 20.8], [1.32, 7.09, 20.79], [4.08, 9.86, 20.81], [1.31, 9.87, 20.83], [2.72, 8.4, 22.84], [5.54, 5.56, 22.91], [2.69, 5.68, 22.77], [5.52, 8.46, 22.8], [1.33, 9.91, 24.78], [2.74, 11.09, 24.67], [5.52, 8.31, 24.64], [4.12, 9.91, 24.76], [1.29, 7.1, 24.78], [4.14, 7.1, 24.77], [2.63, 3.28, 46.71], [5.32, 0.44, 46.59], [1.52, 4.18, 44.91], [0.75, 10.73, 44.8], [3.93, 1.93, 45.37], [5.33, 8.77, 43.91], [2.6, 6.12, 43.85], [2.62, 0.57, 43.74], [5.28, 3.18, 43.72], [3.92, 10.21, 42.43], [3.96, 4.69, 42.45], [1.16, 7.44, 42.44], [2.56, 3.22, 41.15], [5.44, 0.53, 41.1], [5.29, 6.12, 41.06], [2.53, 8.8, 41.01], [1.16, 4.65, 39.73], [1.13, 10.26, 39.72], [3.97, 1.87, 39.72], [5.32, 8.79, 38.43], [2.61, 6.12, 38.38], [2.52, 0.53, 38.34], [5.36, 3.21, 38.29], [3.93, 10.24, 37.01], [3.95, 4.67, 37.0], [1.14, 7.46, 37.01], [2.56, 3.2, 35.72], [5.44, 0.53, 35.66], [5.29, 6.12, 35.62], [2.53, 8.8, 35.57], [1.16, 4.65, 34.29], [1.13, 10.26, 34.29], [3.97, 1.87, 34.29], [5.33, 8.76, 33.02], [2.61, 6.16, 32.97], [2.52, 0.51, 32.9], [5.36, 3.23, 32.86], [3.92, 10.16, 31.61], [3.95, 4.72, 31.59], [1.13, 7.43, 31.56], [2.64, 3.15, 30.38], [5.29, 0.53, 30.27], [5.3, 6.11, 30.16], [2.52, 8.76, 30.07], [0.89, 4.16, 29.13], [1.45, 10.69, 29.21], [3.99, 1.94, 28.68], [2.42, 0.66, 27.48], [5.1, 3.51, 27.4]], "largest_force_eV_per_A": 0.053}, "notes_on_the_results": {"warnings": ["ZnAl₂Se₄'s bare levels, and so the dipole, are those of its partly filled plane, and may be far from a real surface's. So may the line-up, where the crystals hardly bond."]}, "run_times": ["structure search with the learned potential PET-MAD and D3 (149 atoms): 492 s on 16 vCPUs (AMD EPYC).", "r²SCAN+rVV10 potentials and edges of a bulk crystal in our DFT code, 2 runs (7 to 10 atoms): 7 to 10 s each on 16 vCPUs (AMD EPYC).", "HSE06 band edges of a bulk crystal in our DFT code, 2 runs (7 to 10 atoms): 11 to 12 s each on 16 vCPUs (AMD EPYC).", "r²SCAN+rVV10 relaxation of a slab in our DFT code, 5 runs (49 to 149 atoms): 39 to 2,355 s each on 16 vCPUs (Intel Xeon).", "r²SCAN+rVV10 single point of a slab in our DFT code, 5 runs (49 to 149 atoms): 38 to 523 s each on 16 vCPUs (Intel Xeon)."]}